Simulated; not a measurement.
{"material": "P-3m1 GeSb₄Te₇(0001) on P-3m1 Ge₂Sb₂Te₅(0001)", "family": "junctions of semiconductors and insulators", "design": {"substrate": "Ge2Sb2Te5", "film": "GeSb4Te7", "fit": 1}, "method": "Our DFT code. r²SCAN+rVV10 with PAW at 480 eV and a dipole correction, on two stoichiometric slabs that meet at one interface, in vacuum. A metal's slab is about 12 Å thick, and another's about 18 to 22 Å, or less in the densest crystals. The learned potential PET-MAD, with D3, thins the strained film, relaxes each slab's far face, and searches the placings of a few stored endings. It moves a magnetic metal, and some other magnets, only as a whole, and those thin as a usual metal does. For up to three pairs of endings, DFT then relaxes up to 6 Å on each side of the interface, with the rest of the film rigid, and the same atoms of each slab alone. The values are those of the pair with the highest work of separation less the cost of its two cuts, which is the potential's less what the bare slabs gain in DFT. Band edges are the unstrained bulk crystals' in HSE06, plus spin–orbit shifts from r²SCAN in VASP where an element is as heavy as Cu (in a magnet, only with Se, Br, Te or I). They are lined up by the atoms' potentials in each slab's middle, and followed to the interface along any field there. Where a metal's carriers enter r²SCAN's own bands, they are read just behind the relaxed atoms. The crystals were relaxed once beforehand in VASP's r²SCAN+rVV10, and PET-MAD ranked their faces.", "check_against_measurements": {"summary": "The valence offsets were compared with published measurements on 103 pairs, whatever face was measured, and the conduction offsets on 40, many of them derived from measured gaps. They were 0.91 and 0.93 eV off (root mean square). Half of the valence offsets were within 0.38 eV, but 19 missed by over 1 eV, and the worst by 3.9 eV. Sorted afterwards, those with a face that is said to be made neutral by a partly filled plane, or with a warning of a field, did no better than predicting no change, and those with a gap of over 6 eV were about 1.2 eV off. The work and the dipole are unchecked. About a fifth of the library was added after this comparison: most of its magnets, ordered alloys and semimetals, every crystal of over 24 atoms, and those with Pr, Nd or a noble gas.", "properties": {"valence offset": {"bar": "missed, with a mean error in a change of 0.92 eV, against a bar of 0.35 and 1.76 for predicting no change", "least_change_taken_as_resolved": "0.95 eV"}, "conduction offset": {"bar": "missed, with a mean error in a change of 0.70 eV, against a bar of 0.35 and 1.42 for predicting no change", "least_change_taken_as_resolved": "0.95 eV"}}}, "no_result": "The band edges of bulk GeSb₄Te₇ couldn't be calculated, so no DFT was run on the interface. The electrons did not reach self-consistency.", "run_times": ["structure search with the learned potential PET-MAD and D3 (30 atoms): 89 s on 16 vCPUs (AMD EPYC).", "r²SCAN+rVV10 potentials and edges of a bulk crystal in our DFT code, 2 runs (9 to 12 atoms): 9 to 17 s each on 16 vCPUs (AMD EPYC).", "HSE06 band edges of a bulk crystal in our DFT code, 2 runs (9 to 12 atoms): 17 to 36 s each on 16 vCPUs (AMD EPYC)."]}